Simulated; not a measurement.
{"material": "Cmc2₁ MoP₂(010) on I4₁/a ZrGeO₄(001)", "family": "metals on semiconductors and insulators", "design": {"substrate": "ZrGeO4", "film": "MoP2", "fit": 1}, "method": "One abrupt interface between two stoichiometric slabs in vacuum, at 0 K, with the film strained to the substrate. Indices are on the axes of each space group's standard setting. Each crystal was relaxed beforehand in r²SCAN+rVV10 in VASP. The learned potential PET-MAD ranked its faces and endings, and with D3 chose the arrangement, and but for magnetic metals and some other magnets set the film's thinning and inner displacements and each slab's far face, which DFT holds as they are. r²SCAN+rVV10 in our DFT code (PAW, 480 eV, dipole correction) relaxed up to 6 Å on each side of the interface, and the same atoms of each slab alone, for up to three pairs of endings. The values are those of the pair with the highest work of separation less the cost of its two cuts, which is the potential's less what the bare slabs gain in DFT. Band edges are those of the unstrained bulk crystals in HSE06, plus any spin–orbit shift from r²SCAN in VASP, lined up by the atoms' potentials in each slab's middle, and followed to the interface along any field there.", "check_against_measurements": {"summary": "The barriers were compared with published measurements on 249 pairs, whatever face was measured and with a pair's two barriers related by its measured gap, and were 0.45 eV off for electrons and 0.53 for holes (root mean square), with the largest misses on wide gaps. Their differences between two substrates under one metal beat predicting none, though for electrons only narrowly without the gaps of over 5 eV, but those between two metals on one substrate didn't: they were 0.44 eV off against 0.38, though 70% of those measured at 0.2 eV or more had the right sign. The works were compared with those of 62 pairs, mostly from liquid drops on ceramics or glass and then raised by 28% (the median by which the solid metals' calculated surface energies exceed their liquids' measured surface tensions), and were 0.76 J/m² too high on average, most of all on nitrides, SiC and diamond, and their differences were worse than predicting none (1.04 against 0.54 J/m²). The dipole is unchecked. Where two metals' barriers were calculated to differ by 0.65 eV or more, the measured difference was typically a third of that, so a ranking of metals is the calculation's, and may not hold in real contacts. The 25 electron barriers that were calculated at 0.6 eV or less, with 1.5 eV or more for holes, were 0.5 eV too low on average. About a fifth of the library was added after this comparison: most of its magnets, ordered alloys and semimetals, every crystal of over 24 atoms, and those with Pr, Nd or a noble gas. Eleven electron barriers with those metals, seven of them Cr's, were then 0.77 eV off, or 0.43 without Cr on BN, which was 2.2 eV too low. Three more were stopped unfinished.", "properties": {"electron barrier": {"bar": "missed, with an error in a change of substrate of 0.63 eV, against a bar of 0.40 and 1.31 for predicting no change", "least_change_taken_as_resolved": "0.65 eV"}, "hole barrier": {"bar": "missed, with an error in a change of substrate of 0.80 eV, against a bar of 0.40 and 1.71 for predicting no change", "least_change_taken_as_resolved": "0.8 eV"}}, "failed": {"a barrier's change between two metals on one substrate": "an error of 0.44 eV, against a bar of 0.40 and 0.38 for predicting no change", "work of separation": "an error in a change of 1.04 J/m², against a bar of 0.45 and 0.54 for predicting no change"}}, "known_limit": "Against measurements of liquid metals on crystals with a gap, this method's works of separation did worse than predicting no change. They are those of ideal, clean faces, and can be many times the measured ones, above all on diamond, SiC and nitrides. Our DFT code often warns that a k-mesh, which is shifted off Γ, lacks the crystal's symmetry. For 107 bulk crystals with that warning, the HSE06 gaps were within 0.1 eV of VASP's. Its effect on the slabs is untested.", "warnings": ["Nothing tests how far the two crystals would react in time, or whether this interface could be grown. Other faces, endings or oxygen contents can give very different values."], "substrate": {"formula": "ZrGeO4", "space_group": "I4_1/a", "lattice_lengths_A": [4.869, 4.869, 10.553], "face": "(001)", "cells_in_the_ending": 1, "outer_planes_before_relaxing": "O₂, ZrGe at 0.9 Å, O₂ at 1.7 Å, O₂ at 2.6 Å", "on_the_relaxed_bare_face": "each element's outermost atom lies at a depth of 0.0 Å for O, 0.7 Å for Ge and 1.0 Å for Zr", "hse06_gap_eV": 5.82, "r2scan_rvv10_gap_without_spin_orbit_coupling_eV": 4.63, "spin_orbit_coupling_included": true, "bare_ionisation_energy_eV": 8.81, "bare_electron_affinity_eV": 2.99}, "film": {"formula": "MoP2", "space_group": "Cmc2_1", "lattice_lengths_A": [3.156, 11.183, 4.99], "face": "(010)", "cells_in_the_ending": 1, "outer_planes_before_relaxing": "P, MoP at 1.3 Å", "on_the_relaxed_bare_face": "each element's outermost atom lies at a depth of 0.0 Å for P and 1.3 Å for Mo", "note": "The lattice lengths are the unstrained crystal's, and the bare levels the strained film's.", "bare_work_function_eV": 4.99}, "fit": "3 cells of MoP₂(010) on 2 of ZrGeO₄(001), with [001] along [100], in 47.4 Å² and 138 atoms; the film is strained by +2.9% and −2.4% in the plane and +0.1% along its normal", "values": {"electron_barrier_eV": 1.34, "hole_barrier_eV": 4.48, "work_of_separation_J_per_m2": 0.34, "shortest_distance_across_A": 1.71, "interface_dipole_eV": 0.66}, "standard_errors": {}, "definitions": {"electron_barrier_eV": "The substrate's conduction edge less the Fermi level.", "hole_barrier_eV": "The Fermi level less the substrate's valence edge.", "work_of_separation_J_per_m2": "The energy to part the interface into two relaxed slabs, with the film still strained.", "shortest_distance_across_A": "The shortest distance between an atom of the substrate and one of the film.", "interface_dipole_eV": "How far joining raises the film's levels against the substrate's, from where a common vacuum level puts them."}, "search": ["the learned potential PET-MAD, with D3's dispersion, relaxed 32 placings, and has a work of separation of 0.65 J/m² for this one", "ZrGeO₄ ends, before relaxing and in one cell of its face, in O₂, ZrGe at 0.9 Å, O₂ at 1.7 Å, O₂ at 2.6 Å", "MoP₂ ends, before relaxing and in one cell of its face, in P, MoP at 1.3 Å"], "other_endings": [], "bonding": "shortest distance across 1.71 Å (P–O, the film's atom first); contacts within 1.17 times their covalent radii and 0.7 Å of both atoms' shortest: P–O 2.1 per nm² at 1.71 Å, P–Zr 4.2 per nm² at 2.73–2.90 Å", "structure": {"cell_A": [[4.869, 0.0, 0.0], [0.0, 9.737, 0.0], [0.0, 0.0, 48.0]], "symbols": "O O Zr Ge O O O O Zr Ge O O O O Zr Ge O O O O Zr Ge O O O O Zr Ge O O O O Zr Ge O O O O Zr Ge O O O O Zr Ge O O O O Zr Ge O O O O Zr Ge O O O O Zr Ge O O O O Zr Ge O O O O Zr Ge O O O O Zr Ge O O P Mo P P Mo P P Mo P P Mo P P Mo P P Mo P P Mo P P Mo P P Mo P P Mo P P Mo P P Mo P P Mo P P Mo P P Mo P P Mo P P Mo P P Mo P", "substrate_atoms": 84, "positions_from_the_learned_potential_A": [[3.82, 3.63, 6.52], [1.04, 1.23, 6.52], [2.43, 2.43, 7.48], [4.87, 9.74, 7.26], [3.62, 0.88, 8.19], [1.25, 3.98, 8.19], [1.32, 1.59, 9.22], [3.55, 3.28, 9.22], [2.43, 4.87, 10.04], [4.87, 2.43, 10.05], [0.84, 3.74, 10.9], [4.03, 1.13, 10.9], [1.59, 1.14, 11.82], [3.27, 3.73, 11.82], [0.0, 0.0, 12.69], [2.43, 2.43, 12.69], [1.14, 3.27, 13.56], [3.73, 1.59, 13.56], [3.73, 4.03, 14.46], [1.14, 0.84, 14.46], [0.0, 2.43, 15.33], [2.43, 0.0, 15.33], [3.27, 1.3, 16.2], [1.59, 3.57, 16.2], [4.03, 3.57, 17.1], [0.84, 1.3, 17.1], [2.43, 2.43, 17.97], [0.0, 0.0, 17.97], [3.57, 0.84, 18.83], [1.3, 4.03, 18.83], [1.32, 1.6, 19.74], [3.57, 3.29, 19.73], [2.46, 4.88, 20.57], [4.87, 2.43, 20.55], [0.85, 3.72, 21.46], [4.0, 1.11, 21.37], [1.52, 1.14, 22.38], [3.28, 3.79, 22.31], [4.81, 0.07, 23.2], [2.39, 2.48, 23.12], [1.28, 3.42, 24.05], [3.68, 1.63, 23.86], [3.82, 8.5, 6.52], [1.04, 6.1, 6.52], [2.43, 7.3, 7.48], [4.87, 4.87, 7.26], [3.62, 5.75, 8.19], [1.25, 8.85, 8.19], [1.32, 6.46, 9.22], [3.55, 8.14, 9.22], [2.43, 9.74, 10.04], [4.87, 7.3, 10.05], [0.84, 8.61, 10.9], [4.03, 6.0, 10.9], [1.59, 6.01, 11.82], [3.27, 8.6, 11.82], [0.0, 4.87, 12.69], [2.43, 7.3, 12.69], [1.14, 8.14, 13.56], [3.73, 6.46, 13.56], [3.73, 8.9, 14.46], [1.14, 5.71, 14.46], [0.0, 7.3, 15.33], [2.43, 4.87, 15.33], [3.27, 6.17, 16.2], [1.59, 8.44, 16.2], [4.03, 8.44, 17.1], [0.84, 6.17, 17.1], [2.43, 7.3, 17.97], [0.0, 4.87, 17.97], [3.57, 5.71, 18.83], [1.3, 8.9, 18.83], [1.31, 6.46, 19.82], [3.57, 8.14, 19.79], [2.42, 9.72, 20.57], [4.86, 7.3, 20.65], [0.87, 8.54, 21.56], [4.01, 6.02, 21.54], [1.56, 6.02, 22.68], [3.3, 8.59, 22.47], [4.87, 4.74, 23.23], [2.31, 7.45, 23.37], [1.24, 8.41, 24.34], [3.7, 6.55, 24.32], [1.75, 3.51, 41.48], [3.07, 5.12, 40.11], [0.09, 3.5, 40.06], [2.52, 3.5, 38.39], [0.66, 5.12, 38.16], [4.09, 3.5, 36.93], [1.63, 5.13, 35.86], [3.09, 3.49, 34.65], [0.08, 5.1, 34.38], [2.51, 1.86, 32.84], [0.66, 3.49, 32.57], [4.07, 5.13, 31.35], [1.65, 3.49, 30.29], [3.09, 5.12, 29.07], [0.07, 3.49, 28.85], [2.51, 3.52, 27.17], [0.64, 1.89, 27.11], [4.18, 3.56, 25.77], [1.75, 0.26, 41.48], [3.07, 1.88, 40.11], [0.09, 0.26, 40.06], [2.52, 0.25, 38.39], [0.66, 1.88, 38.16], [4.09, 0.26, 36.93], [1.63, 1.89, 35.86], [3.09, 0.24, 34.65], [0.08, 1.86, 34.38], [2.51, 8.35, 32.84], [0.66, 0.24, 32.57], [4.07, 1.89, 31.35], [1.65, 0.25, 30.28], [3.09, 1.87, 29.04], [0.08, 0.24, 28.81], [2.51, 0.28, 27.17], [0.66, 8.33, 27.08], [4.24, 0.2, 25.83], [1.75, 6.75, 41.48], [3.07, 8.37, 40.11], [0.09, 6.75, 40.06], [2.52, 6.75, 38.39], [0.66, 8.37, 38.16], [4.09, 6.75, 36.93], [1.63, 8.38, 35.86], [3.09, 6.74, 34.65], [0.08, 8.35, 34.38], [2.51, 5.1, 32.84], [0.66, 6.73, 32.57], [4.07, 8.38, 31.35], [1.66, 6.75, 30.3], [3.1, 8.37, 29.04], [0.07, 6.76, 28.86], [2.45, 6.71, 27.24], [0.62, 5.13, 27.15], [4.14, 6.69, 25.93]], "relaxed_positions_A": [[3.82, 3.63, 6.52], [1.04, 1.23, 6.52], [2.43, 2.43, 7.48], [4.87, 9.74, 7.26], [3.62, 0.88, 8.19], [1.25, 3.98, 8.19], [1.32, 1.59, 9.22], [3.55, 3.28, 9.22], [2.43, 4.87, 10.04], [4.87, 2.43, 10.05], [0.84, 3.74, 10.9], [4.03, 1.13, 10.9], [1.59, 1.14, 11.82], [3.27, 3.73, 11.82], [0.0, 0.0, 12.69], [2.43, 2.43, 12.69], [1.14, 3.27, 13.56], [3.73, 1.59, 13.56], [3.73, 4.03, 14.46], [1.14, 0.84, 14.46], [0.0, 2.43, 15.33], [2.43, 0.0, 15.33], [3.27, 1.3, 16.2], [1.59, 3.57, 16.2], [4.03, 3.57, 17.1], [0.84, 1.3, 17.1], [2.43, 2.43, 17.97], [0.0, 0.0, 17.97], [3.57, 0.84, 18.83], [1.3, 4.03, 18.83], [1.3, 1.6, 19.72], [3.58, 3.3, 19.73], [2.46, 4.88, 20.62], [4.87, 2.44, 20.58], [0.86, 3.73, 21.45], [4.0, 1.12, 21.37], [1.52, 1.16, 22.35], [3.31, 3.77, 22.33], [4.82, 0.05, 23.21], [2.42, 2.47, 23.15], [1.26, 3.38, 24.05], [3.67, 1.57, 23.89], [3.82, 8.5, 6.52], [1.04, 6.1, 6.52], [2.43, 7.3, 7.48], [4.87, 4.87, 7.26], [3.62, 5.75, 8.19], [1.25, 8.85, 8.19], [1.32, 6.46, 9.22], [3.55, 8.14, 9.22], [2.43, 9.74, 10.04], [4.87, 7.3, 10.05], [0.84, 8.61, 10.9], [4.03, 6.0, 10.9], [1.59, 6.01, 11.82], [3.27, 8.6, 11.82], [0.0, 4.87, 12.69], [2.43, 7.3, 12.69], [1.14, 8.14, 13.56], [3.73, 6.46, 13.56], [3.73, 8.9, 14.46], [1.14, 5.71, 14.46], [0.0, 7.3, 15.33], [2.43, 4.87, 15.33], [3.27, 6.17, 16.2], [1.59, 8.44, 16.2], [4.03, 8.44, 17.1], [0.84, 6.17, 17.1], [2.43, 7.3, 17.97], [0.0, 4.87, 17.97], [3.57, 5.71, 18.83], [1.3, 8.9, 18.83], [1.3, 6.46, 19.79], [3.57, 8.14, 19.76], [2.42, 9.73, 20.6], [4.85, 7.29, 20.65], [0.86, 8.56, 21.51], [4.02, 6.02, 21.53], [1.57, 6.02, 22.62], [3.3, 8.58, 22.44], [4.88, 4.75, 23.29], [2.33, 7.42, 23.38], [1.23, 8.42, 24.27], [3.68, 6.52, 24.29], [1.76, 3.45, 41.51], [3.08, 5.06, 40.14], [0.1, 3.45, 40.09], [2.52, 3.44, 38.43], [0.66, 5.07, 38.19], [4.09, 3.44, 36.97], [1.64, 5.07, 35.9], [3.1, 3.43, 34.68], [0.09, 5.05, 34.41], [2.52, 1.8, 32.87], [0.66, 3.43, 32.6], [4.08, 5.08, 31.39], [1.67, 3.43, 30.32], [3.1, 5.07, 29.08], [0.09, 3.42, 28.88], [2.53, 3.48, 27.21], [0.64, 1.81, 27.07], [4.15, 3.5, 25.8], [1.76, 0.2, 41.51], [3.08, 1.82, 40.14], [0.1, 0.2, 40.09], [2.52, 0.2, 38.43], [0.66, 1.82, 38.19], [4.09, 0.2, 36.97], [1.64, 1.83, 35.9], [3.1, 0.19, 34.68], [0.09, 1.8, 34.41], [2.52, 8.29, 32.87], [0.66, 0.19, 32.6], [4.08, 1.83, 31.39], [1.67, 0.19, 30.32], [3.11, 1.82, 29.06], [0.12, 0.2, 28.85], [2.53, 0.22, 27.23], [0.69, 8.27, 27.12], [4.21, 0.09, 25.87], [1.76, 6.7, 41.51], [3.08, 8.31, 40.14], [0.1, 6.69, 40.09], [2.52, 6.69, 38.43], [0.66, 8.31, 38.19], [4.09, 6.69, 36.97], [1.64, 8.32, 35.9], [3.1, 6.68, 34.68], [0.09, 8.29, 34.41], [2.52, 5.05, 32.87], [0.66, 6.68, 32.6], [4.08, 8.32, 31.39], [1.68, 6.7, 30.33], [3.12, 8.32, 29.06], [0.1, 6.69, 28.89], [2.52, 6.63, 27.21], [0.64, 5.1, 27.14], [4.23, 6.64, 25.91]], "largest_force_eV_per_A": 0.068}, "run_times": ["structure search with the learned potential PET-MAD and D3 (138 atoms): 319 s on 16 vCPUs (AMD EPYC).", "r²SCAN+rVV10 potentials and edges of a bulk crystal in our DFT code (12 atoms): 6 s on 16 vCPUs (AMD EPYC).", "HSE06 band edges of a bulk crystal in our DFT code (12 atoms): 14 s on 16 vCPUs (AMD EPYC).", "r²SCAN+rVV10 relaxation of a slab in our DFT code, 3 runs (54 to 138 atoms): 59 to 334 s each on 16 vCPUs (AMD EPYC).", "r²SCAN+rVV10 single point of a slab in our DFT code, 3 runs (54 to 138 atoms): 112 to 306 s each on 16 vCPUs (AMD EPYC, Intel Xeon)."]}